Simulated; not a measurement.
{"formula": "Au2SiTe3", "space_group": "Cc", "property": "Bader charges", "method": {"name": "r²SCAN+rVV10, with Bader's analysis of the density", "program": "our DFT code", "known_error": "In our tests on over 100 crystals, our DFT code's and VASP's mean charges of an element differed by 0.01 e in the median, and by about 0.3 e at most, in perchlorates, where our DFT code's match a calculation with all the electrons."}, "notes": ["Sites are numbered by element in the order of the structure's list, and are given only where an element's atoms differ by 0.05 e or more.", "A Bader charge is not an oxidation state: in a salt it's usually smaller, and in an alloy it also counts how the atoms share the space.", "Our own script averages the atoms' charges, and gives any maximum of the density on a bond between two like atoms of a non-metal or metalloid to those atoms.", "The values leave out spin–orbit coupling.", "The remaining notes are on the crystal's structure and ground state.", "Without spin–orbit coupling, a narrow gap in r²SCAN+rVV10 of a compound of Sb, Te, Hg or Tl can be too wide as well as too narrow."], "caution": "The crystal's structure or ground state is in some doubt; see the notes after the results.", "structure": {"cell": {"a": 7.073, "b": 13.475, "c": 7.013, "beta": 91.75}, "sites": [["Au", "4a", 0, 0.1514, 0], ["Au", "4a", 0.1806, 0.2685, 0.7203], ["Si", "4a", 0.1431, 0.4278, 0.1469], ["Te", "4a", 0.4959, 0.438, 0.1656], ["Te", "4a", 0.4744, 0.0716, 0.317], ["Te", "4a", 0.5451, 0.2326, 0.8042]], "relaxed_in": "r²SCAN+rVV10", "starting_structure": "a guess, made by putting other elements into another crystal's structure, and relaxing or resizing it with learned potentials"}, "values": {"mean_charges_e": {"Au": -0.18, "Si": 0.76, "Te": -0.13}, "charges_of_unlike_sites_e": {"Te1": -0.14, "Te2": -0.23, "Te3": -0.02}, "mean_basin_volumes_Å3": {"Au": 25.4, "Si": 16.4, "Te": 33.3}}, "ground_state": {"method": "r²SCAN+rVV10", "program": "our DFT code", "energy_above_hull_meV_per_atom": 72, "magnetic_order": "none"}, "notes_on_the_results": {"notes": ["The remaining notes are on the crystal's structure and ground state.", "The crystal's relaxation moved far from the starting structure."]}, "run_times": {"this_property": ["Our DFT code, r²SCAN+rVV10 single point with Bader charges (12 atoms, 128 k-points): 37 s on 16 vCPUs (Intel Xeon)."]}}